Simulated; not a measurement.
{"series": "Adsorption of the compounds M(NMe2)4 on W(110), with half a layer of O in threefold hollows (2×1)", "what_changes": "the central atom M", "about": "These values are gathered from the members' own records, and the series may have further members that aren't given here. A pair of members is compared in the methods that have both. The methods disagree on it if two put it in opposite orders, each by more than any stated margin, and it's otherwise too close to tell if one is within that margin. Signs are counted likewise. A percentage is null where the mean size is within the margin. Agreement between methods doesn't show that they're right.", "quantities": [{"quantity": "adsorption energy, in eV", "methods_and_checks": ["Plane-wave PAW DFT, with one adsorbate in a periodic slab's cell. A learned potential proposed the poses, r²SCAN+rVV10 relaxed the best, and the other functionals took its lowest structure, which they relaxed again on metals and left as it was elsewhere, so another form may be lower in them. Each value is for the lowest structure found in which the adsorbate stays whole, counted from the clean slab and the free adsorbate, and is negative for binding. A member that reacted in every start, or in effect in its lowest structure, is missing. Reactions weren't searched for and no barrier was calculated, so a member with no remark on a lower product may be only metastable too. Members can also differ in their cell, as each one's coverage shows, and unlike surfaces in their slab's thickness and in how fully they're ended."], "members": [{"member": "Ti(NMe2)4", "note": "0.9 per nm²; Ti bonded to the surface's O at 2.07 Å; the search also met a lower product of a reaction, at -2.84 eV in r²SCAN+rVV10; its class is unchecked against measurements", "r²SCAN+rVV10": -1.98, "rev-vdW-DF2": -1.48}, {"member": "Zr(NMe2)4", "note": "0.9 per nm²; Zr bonded to the surface's O at 2.22 Å, with 1 Zr–N bond much stretched; its class is unchecked against measurements; its own record has a doubt", "r²SCAN+rVV10": -3.13, "rev-vdW-DF2": -2.58, "vdW-DF2": -1.85}, {"member": "Mo(NMe2)4", "note": "0.9 per nm²; Mo bonded to the surface's O at 2.13 Å; its class is unchecked against measurements", "r²SCAN+rVV10": -2.5, "rev-vdW-DF2": -2.02, "vdW-DF2": -1.39}, {"member": "Sn(NMe2)4", "note": "0.9 per nm²; N bonded to the surface's W at 2.32 Å; the search also met a lower product of a reaction, at -2.74 eV in r²SCAN+rVV10; its class is unchecked against measurements", "r²SCAN+rVV10": -2.64, "rev-vdW-DF2": -2.18, "vdW-DF2": -1.56}, {"member": "Hf(NMe2)4", "note": "0.9 per nm²; Hf bonded to the surface's O at 2.20 Å, with 1 Hf–N bond much stretched; the search also met a lower product of a reaction, at -3.30 eV in r²SCAN+rVV10; its class is unchecked against measurements; its own record has a doubt", "r²SCAN+rVV10": -3.05, "rev-vdW-DF2": -2.48, "vdW-DF2": -1.76}], "agreement": {"margin": 0.05, "all methods": {"on_each_member's_sign": {"agree": 5, "disagree": 0}, "on_each_pair's_order": {"agree": 10, "disagree": 0}}, "rev-vdW-DF2 against r²SCAN+rVV10": {"on_each_member's_sign": {"agree": 5, "disagree": 0}, "on_each_pair's_order": {"agree": 10, "disagree": 0}, "mean_difference": 0.512, "mean_absolute_difference_as_percent_of_the_mean_size": 19.2, "mean_absolute_difference_in_changes_between_members_as_percent_of_their_mean_size": 10.2}, "vdW-DF2 against r²SCAN+rVV10": {"on_each_member's_sign": {"agree": 4, "disagree": 0}, "on_each_pair's_order": {"agree": 6, "disagree": 0}, "mean_difference": 1.19, "mean_absolute_difference_as_percent_of_the_mean_size": 42.0, "mean_absolute_difference_in_changes_between_members_as_percent_of_their_mean_size": 34.8}}}]}